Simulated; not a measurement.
{"property": "ideal shear strength", "host": "BaTiO3", "host_structure": "tetragonal perovskite", "load": "shear on (0 1 0) along [1 0 1]", "series": ["Ideal strengths of tetragonal perovskite BaTiO3", "The ideal strength of tetragonal perovskite crystals in shear on (0 1 0) along [1 0 1]"], "definition": "The crystal's (0 1 0) planes, whose normal is z, are sheared evenly towards [1 0 1], which is x, with its atoms and the other five stresses relaxed. The ideal strength is the first peak of the true stress against the engineering strain, along a path that keeps the cell's periodicity and the symmetry that the load leaves. It is an upper bound for a crystal with no defects, and real ones usually fail far below it.", "method": "r²SCAN, PBEsol and RPBE each relaxed the crystal and followed its own path, in VASP 6.6.1 (a patched build), in a cell of 5 atoms with 256 k-points and Gaussian smearing of 0.07 eV. All values are from plane waves to 600 eV and the PAW datasets Ba_sv_GW, Ti_sv_GW and O_GW_new. Stresses were corrected for the basis's Pulay stress. An optimiser of ours relaxed whatever the load's symmetry leaves free, until what was left should change the stress by about 1% or 0.02 GPa, though a point, even the peak, can be some 6% high where the crystal is about to give way. The highest point was then nudged, within that symmetry, and relaxed again more tightly. A fall of under 2% or 0.03 GPa isn't counted as a peak. The peak is the highest calculated point, so its strain can be off by half a step, and its stress can be about 2% low. HSE06 is a single point at r²SCAN's peak, on 54 k-points. Its stress is the slope of its energy along that path, with r²SCAN's change to the finer mesh added, so it only estimates its own peak. The runs had no spin. Gaps are those on the k-mesh. There is no spin–orbit coupling, zero-point motion or temperature.", "known_errors": "On the cases calculated so far, the main method missed its check against published measurements, most of them taken from abstracts or at second hand: a crystal's lowest limit in shear differed from the stress at an indenter's first pop-in by 38% (1.9 GPa) at the median of 22 crystals, and was the higher in 12, and the order was right in 83% of the pairs whose measurements differ by over 30%. In a sample of cases, a finer k-mesh with less smearing moved most peaks by under 1%, but several metals' by up to 7%. Where a curve pauses, the mesh can also decide whether that pause counts as the first peak, and so change the value severalfold. Single points in a second code, our DFT code, on the same structures gave most peak stresses within 2%, and all over 1 GPa within 6%. Where PBEsol's peak was estimated in the same way as HSE06's, as a test, it missed that functional's own by 1% at the median, but by over 10% in a few cases.", "doubts": ["Some of these results are doubtful; see the notes after them."], "peak_stress_GPa": {"r2SCAN": 12.3, "PBEsol": 10.6, "RPBE": 7.69, "HSE06": 11.8}, "agreement": "The methods span 4.61 GPa, or 44% of their mean size.", "strain_at_the_peak_percent": {"r2SCAN": 35.9, "PBEsol": 15.8, "RPBE": 35.0}, "how_the_path_ends": {"r2SCAN": "The stress falls steeply or the crystal gives way between the peak and a strain of 36.8%.", "PBEsol and RPBE": "The stress passes through a smooth peak."}, "earlier_instability": "Whether a distortion that the path forbids sets in earlier wasn't tested.", "unstrained_crystal": {"space_group": "P4mm (99)", "conventional_cell_to_which_the_indices_refer": {"r2SCAN": {"a_ang": 3.971, "c_ang": 4.118}, "PBEsol": {"a_ang": 3.956, "c_ang": 4.046}, "RPBE": {"a_ang": 3.987, "c_ang": 4.439}}, "structure_r2SCAN": {"cell_ang": [[2.757, 2.859, 0.0], [0.0, 0.0, 3.971], [2.964, -2.859, 0.0]], "atoms_ang": ["Ba 0.001 -0.001 0.000", "Ti 2.807 0.052 1.986", "O 1.498 1.314 1.986", "O 2.928 -0.065 0.000", "O 1.550 -1.494 1.986"]}}, "path_r2SCAN": {"columns": ["strain_percent", "stress_GPa", "energy_meV_per_atom", "volume_change_percent", "strain_along_z_percent", "the_Ti–O_bond_that_stretches_most_ang", "gap_eV"], "rows": ["0.0 | 0.0 | 0.0 | 0.0 | 0.0 | 1.993 | 2.22", "1.4 | 1.03 | -1.2 | 0.4 | 2.3 | 2.225 | 2.68", "1.92 | 1.5 | -1.2 | 0.5 | 1.8 | 2.197 | 2.85", "2.4 | 2.07 | -0.4 | 0.5 | 1.9 | 2.205 | 2.84", "3.5 | 3.16 | 1.8 | 0.7 | 2.3 | 2.231 | 2.8", "7.0 | 6.42 | 15.4 | 1.5 | 3.9 | 2.327 | 2.74", "10.5 | 8.85 | 36.9 | 2.9 | 6.5 | 2.462 | 2.69", "14.0 | 10.1 | 63.6 | 5.1 | 10.6 | 2.654 | 2.68", "15.8 | 10.3 | 77.8 | 6.6 | 13.2 | 2.771 | 2.69", "17.5 | 10.4 | 92.1 | 8.1 | 16.0 | 2.894 | 2.69", "19.2 | 10.2 | 106.3 | 10.0 | 19.4 | 3.04 | 2.71", "21.0 | 10.2 | 120.3 | 11.6 | 22.5 | 3.17 | 2.72", "24.5 | 10.5 | 147.9 | 14.2 | 27.2 | 3.373 | 2.76", "28.0 | 11.1 | 176.1 | 16.1 | 30.4 | 3.525 | 2.78", "31.5 | 11.7 | 205.2 | 17.7 | 33.2 | 3.658 | 2.66", "35.0 | 12.2 | 235.4 | 19.2 | 35.7 | 3.785 | 2.55", "35.9 | 12.3 | 243.2 | 19.6 | 36.4 | 3.817 | 2.53", "36.8 | 0.64 | 241.3 | 10.6 | 43.7 | 4.268 | 3.13"]}, "path_PBEsol_strain_percent_and_stress_GPa": "0.0 0.0; 1.4 1.24; 1.92 1.72; 2.4 2.28; 3.5 3.38; 7.0 6.67; 10.5 9.19; 14.0 10.5; 15.8 10.6; 17.5 10.6; 21.0 9.94", "path_RPBE_strain_percent_and_stress_GPa": "0.0 0.0; 1.4 0.08; 1.92 0.42; 2.4 0.76; 3.5 1.49; 5.2 2.53; 7.0 3.35; 8.8 3.81; 9.6 3.9; 10.5 3.98; 11.4 4.13; 12.2 4.31; 13.1 4.5; 14.0 4.71; 17.5 5.43; 21.0 6.09; 24.5 6.66; 28.0 7.15; 31.5 7.5; 35.0 7.69; 38.5 7.61", "at_the_highest_stress_r2SCAN": {"space_group": "P1 (1)", "stresses_xx_yy_zz_yz_xz_xy_GPa_tension_positive": [0.03, 0.03, 0.05, -0.01, 12.3, -0.01], "bonds_in_the_cell_with_their_lengths_unstrained_and_here_ang": ["1 Ti–O: 1.99 to 3.82", "1 Ba–O: 2.81 to 4.42", "1 Ba–O: 2.79 to 3.74", "1 Ba–O: 2.81 to 3.67", "1 Ti–O: 1.99 to 2.16", "1 Ba–O: 2.79 to 2.90", "1 Ba–O: 2.81 to 2.92", "3 more sets", "1 Ba–O: 2.81 to 2.59", "1 Ba–O: 2.79 to 2.52", "1 Ti–O: 1.99 to 1.79"], "new_neighbours_ang": ["1 Ba–O: 2.57"], "structure": {"cell_ang": [[2.698, 2.637, 0.0], [1.425, 0.051, 5.415], [2.743, -2.637, 0.0]], "atoms_ang": ["Ba -0.210 -0.039 -0.561", "Ti 3.300 -0.012 2.319", "O 2.199 1.353 2.875", "O 2.975 -0.040 0.559", "O 2.220 -1.364 2.931"]}}, "gaps_there_on_HSE06's_mesh_eV": {"HSE06": 3.79, "r2SCAN": 2.78}, "notes_on_the_results": {"doubts": ["In r²SCAN this structure is unstable, or nearly so, even with no load: its lowest phonon is 3.83i THz at Γ, and its stiffness's least eigenvalue 73 GPa. So the values are those of a crystal that may distort only as far as its cell and symmetry allow.", "In r²SCAN the structure changes abruptly, or the stress dips, just past 1.4% strain and 1.03 GPa, so its highest stress may be another form's.", "In PBEsol the structure changes abruptly, or the stress dips, just past 1.4% strain and 1.24 GPa, so its highest stress may be another form's.", "In RPBE the structure changes abruptly, or the stress dips, just past 1.4% strain and 0.08 GPa, so its highest stress may be another form's.", "The functionals peak at very different strains, so they may not fail in the same way."]}, "run_times": ["r²SCAN relaxation of the crystal, in VASP (5 atoms): 278 s on 16 vCPUs (AMD EPYC).", "r²SCAN relaxations along the path, in VASP, 10 runs (5 atoms): 324 to 1,949 s each on 16 vCPUs (AMD EPYC, Intel Xeon).", "HSE06 single point at the peak, in VASP (5 atoms): 705 s on 32 vCPUs (Intel Xeon).", "r²SCAN single point at the peak, in VASP (5 atoms): 23 s on 16 vCPUs (Intel Xeon).", "r²SCAN phonons and stiffness of the unstrained crystal, in VASP (20 atoms): 760 s on 32 vCPUs (Intel Xeon).", "PBEsol relaxation of the crystal, in VASP (5 atoms): 70 s on 16 vCPUs (AMD EPYC).", "PBEsol relaxations along the path, in VASP, 2 runs (5 atoms): 147 to 1,223 s each on 16 vCPUs (AMD EPYC).", "RPBE relaxation of the crystal, in VASP (5 atoms): 125 s on 16 vCPUs (Intel Xeon).", "RPBE relaxations along the path, in VASP, 3 runs (5 atoms): 445 to 1,269 s each on 16 vCPUs (AMD EPYC, Intel Xeon)."]}